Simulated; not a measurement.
{"property": "local vibrational modes of a defect", "host": "silicon", "formula": "Si", "defect": "Te on a site of Si paired with an interstitial O", "symbol": "Te_Si–O_i", "charge": "+2", "space_group_of_the_host": "Fd-3m", "series": ["Local modes of an interstitial O paired with another defect, in silicon", "Local modes of Te_Si–O_i in silicon, by charge", "Local modes of Te_Si–O_i(+2) across hosts"], "method": "Every value is calculated by DFT, and not measured, in the plane-wave PAW program VASP 6.6.1, and is in the meta-GGA r²SCAN unless it's under another method's name. The cell has 216 sites, on the lattice of r²SCAN in our DFT code, with one mean-value k-point, a cutoff of 500 eV and the PAW files O_GW_new, Si and Te_GW. Its charge has a uniform background, and its forces no correction for that. Each run began with a rough one in PBEsol, from neutral atoms, whose mismatch in charge can set off a BRMIX warning there. The form and spin that it starts from were the lowest at this charge in HSE06, in a search of many sites, shapes and spins in our DFT code, on an earlier build, in which this charge is stable for some Fermi levels. That leaves out states whose carrier spreads into the host's bands. Such a search misses a lower form in about 4% of cases. r²SCAN relaxed that start, and moved the light atom (O#1) by ±0.02 Å along three axes. The other force constants began as the perfect supercell's in r²SCAN, with guessed springs for new bonds. Those that a local mode needs were then calculated, by further moves along it, until at least 95% of it lay along calculated moves. That analysis is by our own code. To compare methods, r²SCAN, the screened hybrid HSE06 and the GGAs PBEsol and RPBE were each set to relax the defect in a cell of 64 sites with one k-point, and to move it there along the highest of those modes, up to three (only the highest of a degenerate set), allowing for a small change in their shape. All keep that one lattice. Each method's own would change its values. There is no dispersion term, spin–orbit coupling, temperature or zero-point expansion of the lattice.", "lab_check": "For modes of heavier atoms, r²SCAN passed a check against 45 measured lines in semiconductors, with none in an oxide. It found no mode for one. Its harmonic values of the rest were 2.0% off on average and 9% at worst, and its changes between defects in one host were 8% off, with the right sign in 269 of the 270 that were over 3%. HSE06 was about 2% off, and PBEsol and RPBE 3 to 4% too low. Over both H and heavier atoms, 45 isotope shifts were 4.6% off. Most of the measured lines were read in abstracts, reviews and tables, and no mode in a gap of the host's bands was among them.", "known_error": "In four defects in silicon, a 2×2×2 k-mesh changed the local modes in this cell by at most 1.3%. But it changed the two of H beside Pt by 6% and 25%, and H beside Ag didn't converge on it, so a defect with a deep level and a soft bond can be much further off. Harder PAW files at 950 eV changed 115 defects' modes by 0.5% on average and 7% at most. Moving every atom changed three defects' by at most 0.2%. A mode near a band's edge can count as local in one cell and not in another, and one can be missed if it's weakly localised, above all in a gap, or if it lies mostly on a displaced neighbour. Under 1,000 cm⁻¹ HSE06's values, which come from its forces, are now and then rough. ", "definitions": "A local mode here lies outside the perfect crystal's phonon bands (over 1% above their top, or in a gap and 2.5% clear of them), and has at least 30% of its kinetic energy on the light atoms and their neighbours. The defect's other atoms may have modes of their own, which are given apart, and only where they were calculated and lie over 2% above the bands. The point group is that of the atoms within about 3 Å of the defect, to 0.05 Å. Modes that it makes degenerate are given as one, at their mean, since the cell's shape and its k-points can split them, and can lower the point group too. Wavenumbers are harmonic unless they're called anharmonic, and are for each element's commonest isotope. Whether a mode shows in infrared absorption or Raman scattering isn't calculated. A light atom's force constants and own wavenumbers are with every other atom held, along its three principal axes, and aren't lines of a spectrum. Its quartiles are those of the wavenumbers among which its kinetic energy along that axis is shared once all atoms move. Inside the host's bands these are rough, since they rest mostly on the perfect crystal's force constants, and are no sharp lines. A small v is a vacancy.", "structure_in_r²SCAN": {"shape": "One O lies between the sites, with 2 Si at 1.59 to 1.63 Å. One Te lies on a 4-fold site of Si, with 4 Si at 2.57 to 2.63 Å and 1 O at 3.04 Å. Those two atoms are 3.04 Å apart. Of the host's other atoms, these have drawn apart: Si–Si from 2.36 to 3.19 Å.", "point_group": "C1, but within 0.15 Å of Cs", "atoms_Å": {"O#1": "0.000 0.000 0.000", "Si#2": "0.712 -0.767 -1.201", "Si#3": "-1.012 0.948 0.858", "Te#4": "2.072 -2.152 0.558"}, "largest_force_left_eV/Å": 0.008}, "electrons_in_r²SCAN": {"net_spin_μB": 0, "least_gap_within_one_spin_at_the_k_point_eV": 0.94, "energies_of_other_net_spins_above_it_unrelaxed_with_64_sites_and_one_k_point_eV": {"2 μB": 1.18}}, "top_of_the_host's_phonon_bands_in_r²SCAN": "519 cm⁻¹, from the force constants of a perfect cell of 216 sites.", "local_modes": [{"r²SCAN_wavenumber_cm⁻¹": 1149, "degeneracy": 1, "lies": "121% above the host's phonon bands", "motion": "O#1 moves to and fro between Si#2 and Si#3, lengthening one distance as it shortens the other: an asymmetric stretch.", "shares_of_its_kinetic_energy": {"O#1": 0.8, "Si#2": 0.13, "Si#3": 0.07}, "moves_for_a_longest_of_1": {"O#1": "-0.54 0.54 0.65", "Si#2": "0.13 -0.14 -0.24", "Si#3": "0.14 -0.13 -0.12"}, "changes_of_bonds_with_those_moves": {"O#1–Si#2": 1.3, "O#1–Si#3": -1.21}, "direction_of_O#1's_move": "5° from a ⟨111⟩ direction", "isotopes_in_r²SCAN": [{"change": "¹⁸O in place of ¹⁶O at O#1", "wavenumber_cm⁻¹": 1097, "shift_cm⁻¹": -52.1}], "by_method_with_64_sites_and_one_k_point_cm⁻¹": {"r²SCAN": 1132, "HSE06": 1140, "PBEsol": 1062, "RPBE": 1065}, "methods'_range_as_%_of_their_mean": 7.1}, {"r²SCAN_wavenumber_cm⁻¹": 632, "degeneracy": 1, "lies": "22% above the host's phonon bands", "motion": "It's mostly a motion of other atoms, with under a tenth of its kinetic energy on O#1.", "shares_of_its_kinetic_energy": {"Si#3": 0.48, "Si#2": 0.45, "O#1": 0.04}, "moves_for_a_longest_of_1": {"O#1": "0.27 -0.19 0.18", "Si#2": "0.40 -0.44 -0.76", "Si#3": "-0.61 0.58 0.53"}, "changes_of_bonds_with_those_moves": {"O#1–Si#2": 0.89, "O#1–Si#3": 1.19}, "isotopes_in_r²SCAN": [{"change": "¹⁸O in place of ¹⁶O at O#1", "wavenumber_cm⁻¹": 631, "shift_cm⁻¹": -1.4}], "by_method_with_64_sites_and_one_k_point_cm⁻¹": {"r²SCAN": 644, "HSE06": 649, "PBEsol": 622, "RPBE": 621}, "methods'_range_as_%_of_their_mean": 4.5}], "light_atoms_in_r²SCAN": [{"atom": "O#1", "neighbours_Å": {"Si#2": 1.593, "Si#3": 1.63}, "angle_between_them_°": 163, "principal_axes": [{"axis": "-0.54 0.54 0.65", "force_constant_eV/Å²": 62.6, "own_wavenumber_cm⁻¹": 1032, "quartiles_cm⁻¹": [1150, 1150, 1150]}, {"axis": "0.56 -0.35 0.75", "force_constant_eV/Å²": 2.2, "own_wavenumber_cm⁻¹": 193, "quartiles_cm⁻¹": [60, 120, 210]}, {"axis": "0.63 0.77 -0.11", "force_constant_eV/Å²": 1.08, "own_wavenumber_cm⁻¹": 135, "quartiles_cm⁻¹": [40, 40, 180]}]}], "bonds_by_method_with_64_sites_and_one_k_point_Å": {"mean from O#1 to Si#2 and Si#3": {"r²SCAN": 1.614, "HSE06": 1.612, "PBEsol": 1.634, "RPBE": 1.636}}, "host_crystal": {"primitive_cell_Å": ["0.0000 2.7221 -2.7221", "-2.7221 -2.7221 0.0000", "0.0000 2.7221 2.7221"], "supercell_matrices": {"216 sites": [[-3, -6, -3], [-3, 0, 3], [-3, 0, -3]], "64 sites": [[-2, -4, -2], [-2, 0, 2], [-2, 0, -2]]}}, "run_times": ["r²SCAN relaxation, force constants and local modes, in VASP, in the main cell (217 atoms): 6,764 s on 32 vCPUs (Intel Xeon).", "r²SCAN relaxation and displacements, in VASP, in the small cell (65 atoms): 477 s on 16 vCPUs (AMD EPYC).", "HSE06 relaxation and displacements, in VASP, in the small cell (65 atoms): 569 s on 16 vCPUs (Intel Xeon).", "PBEsol relaxation and displacements, in VASP, in the small cell (65 atoms): 155 s on 16 vCPUs (AMD EPYC).", "RPBE relaxation and displacements, in VASP, in the small cell (65 atoms): 239 s on 16 vCPUs (AMD EPYC).", "r²SCAN single point at another spin, in VASP, in the small cell (65 atoms): 69 s on 16 vCPUs (AMD EPYC)."]}